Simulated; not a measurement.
{"formula": "HfP2S8", "space_group": "P-4n2", "property": "band gap", "method": {"name": "HSE06, without phonons or spin–orbit coupling, but for the values that name the coupling", "program": "dft", "known_error": "In our tests on 150 semiconductors to which it gave 1 to 4 eV, HSE06 missed the measured gap by 0.3 eV on average, and was up to about 1 eV too narrow in ionic ones."}, "notes": ["The change that spin–orbit coupling makes to the gap is from HSE06 made self-consistent with it."], "structure": {"cell": {"a": 12.376, "c": 7.199}, "sites": [["Hf", "4f", 0.095, 0.405, 0.25], ["P", "8i", 0.0745, 0.1688, 0.0764], ["S", "8i", 0.0057, 0.7822, 0.3002], ["S", "8i", 0.0198, 0.8564, 0.8363], ["S", "8i", 0.0577, 0.5606, 0.4887], ["S", "8i", 0.1848, 0.2774, -0.0021]], "relaxed_in": "r²SCAN+rVV10", "starting_structure": "a guess, made by putting other elements into another crystal's structure, and relaxing or resizing it with learned potentials"}, "values": {"band_gap_eV": 2.49, "gap_type": "direct", "valence_top_at": "Γ", "conduction_bottom_at": "Γ", "least_direct_gap_eV": 2.49, "band_gap_with_spin_orbit_eV": 2.48, "least_direct_gap_with_spin_orbit_eV": 2.48}, "ground_state": {"method": "r²SCAN+rVV10", "program": "dft", "energy_above_hull_meV_per_atom": 3, "band_gap_eV": 1.84, "band_gap_with_spin_orbit_eV": 1.83, "magnetic_order": "none"}, "run_times": {"this_property": ["HSE06 single point with band energies, 2 runs (44 atoms, 4 k-points): 29 s (bands at 1 k-point) and 61 s (bands at 5 k-points) on 32 vCPUs (AMD EPYC).", "HSE06+SOC single point with band energies (44 atoms, 4 k-points, bands at 1 k-point): 2.9 min on 32 vCPUs (AMD EPYC).", "Together these used 2.3 vCPU-hours."]}}